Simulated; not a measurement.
{"formula": "Cd2(PO4)(OH)", "space_group": "P-1", "property": "Bader charges", "method": {"name": "r²SCAN, with Bader's analysis of the density", "program": "our DFT code", "known_error": "In our tests on over 100 crystals, our DFT code's and VASP's mean charges of an element differed by 0.01 e in the median, and by about 0.3 e at most, in perchlorates, where our DFT code's match a calculation with all the electrons."}, "notes": ["Sites are numbered by element in the order of the structure's list, and are given only where an element's atoms differ by 0.05 e or more.", "A Bader charge is not an oxidation state: in a salt it's usually smaller, and in an alloy it also counts how the atoms share the space.", "Our own script averages the atoms' charges, and gives any maximum of the density on a bond between two like atoms of a non-metal or metalloid to those atoms.", "The remaining notes are on the crystal's structure and ground state.", "The gap in r²SCAN is typically 20 to 30% too narrow, by our tests."], "structure": {"cell": {"a": 6.06, "b": 6.081, "c": 6.68, "alpha": 79.38, "beta": 78.16, "gamma": 85.87}, "sites": [["Cd", "2i", 0.0309, 0.253, 0.313], ["Cd", "2i", 0.3726, 0.7505, 0.0149], ["H", "2i", 0.4247, 0.4213, 0.3328], ["P", "2i", 0.1665, 0.2399, 0.7784], ["O", "2i", 0.0083, 0.7436, 0.0197], ["O", "2i", 0.0585, 0.1122, 0.6442], ["O", "2i", 0.23, 0.4737, 0.6576], ["O", "2i", 0.3659, 0.4038, 0.2122], ["O", "2i", 0.3798, 0.1081, 0.8362]], "relaxed_in": "r²SCAN", "starting_structure": "a guess, made by putting other elements into another crystal's structure, and relaxing or resizing it with learned potentials"}, "values": {"mean_charges_e": {"Cd": 1.39, "H": 0.61, "P": 3.86, "O": -1.45}, "charges_of_unlike_sites_e": {"O1": -1.5, "O2": -1.5, "O3": -1.52, "O4": -1.23, "O5": -1.5}, "mean_basin_volumes_Å3": {"Cd": 16.2, "H": 2.4, "P": 2.8, "O": 15.5}}, "ground_state": {"method": "r²SCAN", "program": "our DFT code", "energy_above_hull_meV_per_atom": 9, "magnetic_order": "none"}, "notes_on_the_results": {"notes": ["The basins leave out 3% of the cell, where the density is under 0.001 electrons per bohr³."]}, "run_times": {"this_property": ["Our DFT code, r²SCAN single point with Bader charges (18 atoms, 168 k-points): 24 s on 16 vCPUs (Intel Xeon)."]}}